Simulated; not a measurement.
{"formula": "TeAt", "space_group": "C2/m", "property": "orbital make-up of the electronic states", "method": {"name": "r²SCAN+rVV10, with Löwdin's projections of the states", "program": "our DFT code", "known_error": "In our tests on 61 crystals, our DFT code and VASP agreed within 0.05 eV on a centre and 1 point on a share nine times in ten, but another choice of orbitals often changes a share by 10 to 60% of itself, and typically moves a centre by 0.1 eV, or by 0.3 for an early metal's d and 0.7 for a metal's p."}, "notes": ["Our DFT code projects the states on free atoms' orbitals, made orthogonal by Löwdin's method, and our own script averages over energy, so counts and shares are approximate.", "A shell's centre is the mean energy of the middle 80% of its filled states, over all its element's atoms, and its marks are the means around their 10% and 90% points. Its count includes its share of the bonds, so a formally empty shell has one too.", "Energies are from the valence-band top, and states are counted down to −17 eV. A shell may have gaps between its marks, so its centre is a mean and needn't be a level. Weight in a distant band can pull a mark far out, and the centre too.", "The shares of the highest filled and the lowest empty state are means over any states that are degenerate with them. Those within 0.3 eV can differ, since a flatter band nearby can outweigh that state.", "The rest of the states lies in shells that aren't named, such as most elements' outer s, or in no orbital, as between the atoms.", "These states are calculated without spin–orbit coupling, which would split At 6p and Te 5p, and could mix or swap the make-up of the band edges.", "The remaining notes are on the crystal's structure and ground state.", "Nearly all the compounds of At from which the hull is built are copies of like elements' compounds, so a missing competing phase is likelier than usual.", "Spin–orbit coupling, left out unless a result names it, is strong in At. In our r²SCAN tests it raised four astatides' formation energies by 0.2 eV per At atom, lowered KAtF₄'s by as much, and narrowed the astatides' gaps by up to 0.9 eV.", "The ground state's two gaps alone don't show whether spin–orbit coupling has inverted the bands.", "Without spin–orbit coupling, a narrow gap in r²SCAN+rVV10 of a compound of Sb, Te, Hg or Tl can be too wide as well as too narrow.", "With spin–orbit coupling a gap in r²SCAN+rVV10 is usually too narrow, unless the bands are inverted, so it needn't be nearer the real one than the gap without."], "values": {"filled_shells": {"Te 5s": {"electrons_per_atom": 1.9, "centre_eV": -11.22, "lower_mark_eV": -13.2, "upper_mark_eV": -6.4}, "Te 5p": {"electrons_per_atom": 3.9, "centre_eV": -3.08, "lower_mark_eV": -6.2, "upper_mark_eV": -0.7}, "At 6p": {"electrons_per_atom": 5.1, "centre_eV": -1.87, "lower_mark_eV": -4.2, "upper_mark_eV": -0.5}}, "shares_within_0.3_eV_of_the_valence_band_top_percent": {"At 6p": 70, "Te 5p": 27, "Te 5s": 1, "the rest": 1}, "shares_within_0.3_eV_of_the_conduction_band_bottom_percent": {"Te 5p": 64, "At 6p": 25, "Te 5s": 5, "the rest": 6}, "shares_of_the_highest_filled_state_percent": {"At 6p": 55, "Te 5p": 43, "Te 5s": 1, "the rest": 1}, "shares_of_the_lowest_empty_state_percent": {"Te 5p": 61, "At 6p": 28, "Te 5s": 6, "the rest": 5}}, "structure": {"cell": {"a": 15.919, "b": 4.245, "c": 12.379, "beta": 129.22}, "sites": [["Te", "4i", 0.0788, 0, 0.3348], ["Te", "4i", 0.3041, 0, 0.6836], ["At", "4i", 0.1124, 0, 0.9538], ["At", "4i", 0.3443, 0, 0.3105]], "relaxed_in": "r²SCAN+rVV10", "starting_structure": "a guess, made by putting other elements into another crystal's structure, with its cell estimated from like compounds, by learned potentials and a fit to DFT's volumes"}, "ground_state": {"method": "r²SCAN+rVV10", "program": "our DFT code", "energy_above_hull_meV_per_atom": 0, "magnetic_order": "none"}, "run_times": {"this_property": ["Our DFT code, r²SCAN+rVV10 single point with density of states (8 atoms, 7×7×7 k-mesh, 14×14×14 k-mesh for the density of states): 2.5 min on 16 vCPUs (Intel Xeon)."]}}